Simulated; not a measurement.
{"material": "P6₃mc GaN(11-20) on P-43m Cu₃TaSe₄(110)", "family": "junctions of semiconductors and insulators", "design": {"substrate": "Cu3TaSe4", "film": "GaN", "fit": 1}, "method": "One abrupt interface between two stoichiometric slabs in vacuum, at 0 K, with the film strained to the substrate. Indices are on the axes of each space group's standard setting. Each crystal was relaxed beforehand in r²SCAN+rVV10 in VASP. The learned potential PET-MAD ranked its faces and endings, and with D3 chose the arrangement, and but for magnetic metals and some other magnets set the film's thinning and inner displacements and each slab's far face, which DFT holds as they are. r²SCAN+rVV10 in our DFT code (PAW, 480 eV, dipole correction) relaxed up to 6 Å on each side of the interface, and the same atoms of each slab alone, for up to three pairs of endings. The values are those of the pair with the highest work of separation less the cost of its two cuts, which is the potential's less what the bare slabs gain in DFT. Band edges are those of the unstrained bulk crystals in HSE06, plus any spin–orbit shift from r²SCAN in VASP, lined up by the atoms' potentials in each slab's middle, and followed to the interface along any field there.", "check_against_measurements": {"summary": "The valence offsets were compared with published measurements on 103 pairs, whatever face was measured, and the conduction offsets on 40, many of them derived from measured gaps. They were 0.91 and 0.93 eV off (root mean square). Half of the valence offsets were within 0.38 eV, but 19 missed by over 1 eV, and the worst by 3.9 eV. Sorted afterwards, those with a face that is said to be made neutral by a partly filled plane, or with a warning of a field, did no better than predicting no change, and those with a gap of over 6 eV were about 1.2 eV off. The work and the dipole are unchecked. About a fifth of the library was added after this comparison: most of its magnets, ordered alloys and semimetals, every crystal of over 24 atoms, and those with Pr, Nd or a noble gas.", "properties": {"valence offset": {"bar": "missed, with a mean error in a change of 0.92 eV, against a bar of 0.35 and 1.76 for predicting no change", "least_change_taken_as_resolved": "0.95 eV"}, "conduction offset": {"bar": "missed, with a mean error in a change of 0.70 eV, against a bar of 0.35 and 1.42 for predicting no change", "least_change_taken_as_resolved": "0.95 eV"}}}, "known_limit": "An outer plane is only partly filled on Cu₃TaSe₄(110) (which keeps CuSe of a plane of Cu₂Se₂). Such a face's bare levels may be far from a real surface's, and so may the line-up where the crystals hardly bond. The comparison with measurements didn't count these among its partly filled polar planes.", "warnings": ["Nothing tests whether the two crystals would react, or whether this interface could be grown. Other faces, endings or oxygen contents can give very different values."], "caution": "Some of these results are doubtful; see the notes after them.", "substrate": {"formula": "Cu3TaSe4", "space_group": "P-43m", "lattice_lengths_A": [5.619, 5.619, 5.619], "face": "(110)", "cells_in_the_ending": 1, "outer_planes_before_relaxing": "CuSe, CuTaSe₂ at 2.0 Å", "hse06_gap_eV": 2.39, "r2scan_rvv10_gap_without_spin_orbit_coupling_eV": 1.74, "spin_orbit_coupling_included": true, "bare_ionisation_energy_eV": 5.94, "bare_electron_affinity_eV": 3.55}, "film": {"formula": "GaN", "space_group": "P6_3mc", "lattice_lengths_A": [3.182, 3.182, 5.183], "face": "(11-20)", "cells_in_the_ending": 1, "outer_planes_before_relaxing": "Ga₂N₂, Ga₂N₂ at 1.6 Å", "note": "The lattice lengths are the unstrained crystal's, and the bare levels the strained film's.", "hse06_gap_eV": 3.2, "r2scan_rvv10_gap_without_spin_orbit_coupling_eV": 2.32, "spin_orbit_coupling_included": true, "bare_ionisation_energy_eV": 6.67, "bare_electron_affinity_eV": 3.47}, "fit": "3 cells of GaN(11-20) on 2 of Cu₃TaSe₄(110), with [1-100] along [001], in 89.3 Å² and 224 atoms; the film is strained by +2.2% and +1.9% in the plane and −1.0% along its normal", "values": {"valence_offset_eV": -0.88, "conduction_offset_eV": -0.07, "work_of_separation_J_per_m2": 0.76, "shortest_distance_across_A": 1.92, "interface_dipole_eV": -0.14, "alignment": "between types I and II, as the two conduction edges are nearly level"}, "standard_errors": {}, "definitions": {"valence_offset_eV": "The film's valence edge less the substrate's.", "conduction_offset_eV": "The film's conduction edge less the substrate's.", "work_of_separation_J_per_m2": "The energy to part the interface into two relaxed slabs, with the film still strained.", "shortest_distance_across_A": "The shortest distance between an atom of the substrate and one of the film.", "interface_dipole_eV": "How far joining raises the film's levels against the substrate's, from where a common vacuum level puts them."}, "search": ["the learned potential PET-MAD, with D3's dispersion, relaxed 32 placings, and has a work of separation of 0.78 J/m² for this one", "Cu₃TaSe₄ ends, before relaxing and in one cell of its face, in CuSe, CuTaSe₂ at 2.0 Å", "GaN ends, before relaxing and in one cell of its face, in Ga₂N₂, Ga₂N₂ at 1.6 Å"], "other_endings": [], "bonding": "shortest distance across 1.92 Å (N–Cu, the film's atom first); contacts within 1.17 times their covalent radii and 0.7 Å of both atoms' shortest: N–Cu 2.2 per nm² at 1.92 Å, Ga–Se 2.2 per nm² at 2.48–2.64 Å", "structure": {"cell_A": [[5.619, 0.0, 0.0], [0.0, 15.894, 0.0], [0.0, 0.0, 53.76]], "symbols": "Se Cu Cu Ta Se Se Se Cu Cu Se Cu Ta Se Se Se Cu Cu Se Cu Ta Se Se Se Cu Cu Se Cu Ta Se Se Se Cu Cu Se Cu Ta Se Se Cu Se Se Cu Cu Ta Se Se Se Cu Cu Se Cu Ta Se Se Se Cu Cu Se Cu Ta Se Se Se Cu Cu Se Cu Ta Se Se Se Cu Cu Se Cu Ta Se Se Cu Se Ga Ga N N Ga Ga N N Ga Ga N N Ga Ga N N Ga Ga N N Ga Ga N N Ga Ga N N Ga Ga N N Ga Ga N N Ga Ga N N Ga Ga N N Ga Ga N N Ga Ga N N Ga Ga N N Ga Ga N N Ga Ga N N Ga Ga N N Ga Ga N N Ga Ga N N Ga Ga N N Ga Ga N N Ga Ga N N Ga Ga N N Ga Ga N N Ga Ga N N Ga Ga N N Ga Ga N N Ga Ga N N Ga Ga N N Ga Ga N N Ga Ga N N Ga Ga N N Ga Ga N N Ga Ga N N Ga Ga N N Ga Ga N N", "substrate_atoms": 80, "positions_from_the_learned_potential_A": [[4.29, 4.2, 7.41], [3.06, 6.09, 7.91], [0.01, 4.0, 9.43], [2.81, 3.97, 9.38], [1.39, 6.02, 9.53], [1.41, 2.01, 9.36], [4.22, 0.0, 11.4], [2.75, 1.96, 11.38], [2.86, 5.93, 11.45], [4.2, 3.93, 11.39], [0.0, 0.0, 13.4], [2.81, 0.0, 13.4], [1.4, 2.0, 13.4], [1.4, 5.95, 13.4], [4.22, 3.97, 15.37], [2.81, 5.96, 15.38], [2.81, 1.99, 15.38], [4.22, 0.0, 15.4], [0.0, 3.97, 17.37], [2.81, 3.97, 17.37], [1.4, 5.97, 17.37], [1.4, 1.98, 17.37], [4.22, 0.0, 19.35], [2.81, 1.99, 19.36], [2.81, 5.96, 19.36], [4.22, 3.97, 19.37], [0.0, 0.0, 21.34], [2.81, 0.0, 21.34], [1.4, 2.0, 21.34], [1.4, 5.95, 21.34], [4.17, 3.87, 23.33], [2.96, 5.9, 23.17], [2.67, 1.95, 23.48], [4.19, 0.0, 23.36], [0.04, 4.02, 25.2], [2.8, 4.21, 25.34], [1.3, 6.1, 24.96], [1.5, 2.17, 25.62], [1.02, 5.7, 27.24], [4.28, 5.17, 27.02], [4.29, 12.15, 7.41], [3.06, 14.04, 7.91], [0.01, 11.94, 9.43], [2.81, 11.91, 9.38], [1.39, 13.97, 9.53], [1.41, 9.96, 9.36], [4.22, 7.95, 11.4], [2.75, 9.91, 11.38], [2.86, 13.88, 11.45], [4.2, 11.88, 11.39], [0.0, 7.95, 13.4], [2.81, 7.95, 13.4], [1.4, 9.94, 13.4], [1.4, 13.9, 13.4], [4.22, 11.92, 15.37], [2.81, 13.91, 15.38], [2.81, 9.93, 15.38], [4.22, 7.95, 15.4], [0.0, 11.92, 17.37], [2.81, 11.92, 17.37], [1.4, 13.92, 17.37], [1.4, 9.92, 17.37], [4.22, 7.95, 19.35], [2.81, 9.93, 19.36], [2.81, 13.91, 19.36], [4.22, 11.92, 19.37], [0.0, 7.95, 21.34], [2.81, 7.95, 21.34], [1.4, 9.94, 21.34], [1.4, 13.9, 21.34], [4.28, 11.9, 23.27], [2.82, 13.88, 23.37], [2.86, 9.92, 23.25], [4.26, 7.93, 23.32], [0.16, 11.75, 25.16], [2.92, 11.71, 25.3], [1.56, 13.76, 25.5], [1.51, 9.77, 25.24], [3.03, 13.38, 27.33], [4.43, 11.46, 27.2], [0.12, 4.97, 46.13], [4.28, 2.32, 46.13], [0.3, 3.15, 46.35], [4.09, 0.5, 46.34], [3.11, 5.1, 44.85], [1.29, 2.45, 44.85], [3.12, 3.12, 44.82], [1.28, 0.47, 44.82], [0.31, 5.09, 43.21], [4.08, 2.44, 43.21], [0.32, 3.11, 43.24], [4.08, 0.46, 43.23], [3.13, 5.1, 41.66], [1.27, 2.45, 41.66], [3.12, 3.11, 41.66], [1.28, 0.46, 41.66], [0.32, 5.1, 40.09], [4.08, 2.45, 40.09], [0.31, 3.11, 40.09], [4.09, 0.46, 40.09], [3.13, 5.1, 38.51], [1.27, 2.45, 38.51], [3.12, 3.11, 38.51], [1.28, 0.46, 38.51], [0.32, 5.1, 36.94], [4.08, 2.45, 36.94], [0.31, 3.11, 36.94], [4.09, 0.46, 36.94], [3.13, 5.1, 35.36], [1.27, 2.45, 35.36], [3.12, 3.11, 35.36], [1.28, 0.46, 35.36], [0.32, 5.1, 33.79], [4.07, 2.45, 33.8], [0.3, 3.12, 33.8], [4.09, 0.47, 33.8], [3.14, 5.09, 32.23], [1.26, 2.45, 32.25], [3.11, 3.11, 32.25], [1.26, 0.46, 32.22], [0.32, 5.09, 30.61], [4.06, 2.45, 30.65], [0.27, 3.12, 30.64], [4.07, 0.47, 30.67], [3.09, 4.95, 29.2], [1.4, 2.32, 29.31], [3.05, 3.09, 29.2], [1.21, 0.49, 29.1], [0.12, 10.26, 46.13], [4.28, 7.62, 46.13], [0.3, 8.45, 46.35], [4.09, 5.8, 46.34], [3.11, 10.39, 44.85], [1.29, 7.74, 44.85], [3.12, 8.41, 44.82], [1.28, 5.76, 44.82], [0.31, 10.39, 43.21], [4.08, 7.74, 43.21], [0.32, 8.4, 43.24], [4.08, 5.75, 43.23], [3.13, 10.39, 41.66], [1.27, 7.75, 41.66], [3.12, 8.41, 41.66], [1.28, 5.76, 41.66], [0.32, 10.39, 40.09], [4.08, 7.75, 40.09], [0.31, 8.41, 40.09], [4.09, 5.76, 40.09], [3.13, 10.39, 38.51], [1.27, 7.75, 38.51], [3.12, 8.41, 38.51], [1.28, 5.76, 38.51], [0.32, 10.39, 36.94], [4.08, 7.75, 36.94], [0.31, 8.41, 36.94], [4.09, 5.76, 36.94], [3.13, 10.39, 35.36], [1.27, 7.75, 35.36], [3.12, 8.41, 35.36], [1.28, 5.76, 35.36], [0.32, 10.39, 33.8], [4.08, 7.74, 33.79], [0.32, 8.41, 33.79], [4.09, 5.76, 33.79], [3.14, 10.38, 32.22], [1.29, 7.74, 32.24], [3.15, 8.4, 32.21], [1.28, 5.75, 32.2], [0.34, 10.38, 30.61], [4.11, 7.74, 30.58], [0.33, 8.4, 30.62], [4.11, 5.76, 30.63], [3.07, 10.31, 29.14], [1.52, 7.67, 29.31], [3.16, 8.45, 29.09], [1.36, 5.8, 29.11], [0.12, 15.56, 46.13], [4.28, 12.91, 46.13], [0.3, 13.75, 46.35], [4.09, 11.1, 46.34], [3.11, 15.69, 44.85], [1.29, 13.04, 44.85], [3.12, 13.71, 44.82], [1.28, 11.06, 44.82], [0.31, 15.69, 43.21], [4.08, 13.04, 43.21], [0.32, 13.7, 43.24], [4.08, 11.05, 43.23], [3.13, 15.69, 41.66], [1.27, 13.04, 41.66], [3.12, 13.71, 41.66], [1.28, 11.06, 41.66], [0.32, 15.69, 40.09], [4.08, 13.04, 40.09], [0.31, 13.71, 40.09], [4.09, 11.06, 40.09], [3.13, 15.69, 38.51], [1.27, 13.04, 38.51], [3.12, 13.71, 38.51], [1.28, 11.06, 38.51], [0.32, 15.69, 36.94], [4.08, 13.04, 36.94], [0.31, 13.71, 36.94], [4.09, 11.06, 36.94], [3.13, 15.69, 35.36], [1.27, 13.04, 35.36], [3.12, 13.71, 35.36], [1.28, 11.06, 35.36], [0.31, 15.69, 33.8], [4.07, 13.03, 33.8], [0.3, 13.71, 33.8], [4.09, 11.05, 33.79], [3.11, 15.68, 32.27], [1.26, 13.02, 32.26], [3.11, 13.7, 32.22], [1.28, 11.04, 32.23], [0.27, 15.69, 30.62], [4.09, 13.02, 30.64], [0.28, 13.72, 30.66], [4.12, 11.06, 30.64], [2.88, 15.67, 29.36], [1.39, 12.9, 29.35], [3.06, 13.82, 29.19], [1.36, 11.09, 29.16]], "relaxed_positions_A": [[4.29, 4.2, 7.41], [3.06, 6.09, 7.91], [0.01, 4.0, 9.43], [2.81, 3.97, 9.38], [1.39, 6.02, 9.53], [1.41, 2.01, 9.36], [4.22, 0.0, 11.4], [2.75, 1.96, 11.38], [2.86, 5.93, 11.45], [4.2, 3.93, 11.39], [0.0, 0.0, 13.4], [2.81, 0.0, 13.4], [1.4, 2.0, 13.4], [1.4, 5.95, 13.4], [4.22, 3.97, 15.37], [2.81, 5.96, 15.38], [2.81, 1.99, 15.38], [4.22, 0.0, 15.4], [0.0, 3.97, 17.37], [2.81, 3.97, 17.37], [1.4, 5.97, 17.37], [1.4, 1.98, 17.37], [4.22, 0.0, 19.35], [2.81, 1.99, 19.36], [2.81, 5.96, 19.36], [4.22, 3.97, 19.37], [0.0, 0.0, 21.34], [2.81, 0.0, 21.34], [1.4, 2.0, 21.34], [1.4, 5.95, 21.34], [4.17, 3.89, 23.34], [2.94, 5.92, 23.18], [2.69, 1.97, 23.48], [4.19, 0.01, 23.36], [0.02, 4.04, 25.23], [2.79, 4.22, 25.34], [1.28, 6.1, 24.94], [1.49, 2.17, 25.62], [1.02, 5.65, 27.24], [4.25, 5.22, 27.02], [4.29, 12.15, 7.41], [3.06, 14.04, 7.91], [0.01, 11.94, 9.43], [2.81, 11.91, 9.38], [1.39, 13.97, 9.53], [1.41, 9.96, 9.36], [4.22, 7.95, 11.4], [2.75, 9.91, 11.38], [2.86, 13.88, 11.45], [4.2, 11.88, 11.39], [0.0, 7.95, 13.4], [2.81, 7.95, 13.4], [1.4, 9.94, 13.4], [1.4, 13.9, 13.4], [4.22, 11.92, 15.37], [2.81, 13.91, 15.38], [2.81, 9.93, 15.38], [4.22, 7.95, 15.4], [0.0, 11.92, 17.37], [2.81, 11.92, 17.37], [1.4, 13.92, 17.37], [1.4, 9.92, 17.37], [4.22, 7.95, 19.35], [2.81, 9.93, 19.36], [2.81, 13.91, 19.36], [4.22, 11.92, 19.37], [0.0, 7.95, 21.34], [2.81, 7.95, 21.34], [1.4, 9.94, 21.34], [1.4, 13.9, 21.34], [4.28, 11.9, 23.26], [2.83, 13.88, 23.37], [2.86, 9.91, 23.25], [4.26, 7.94, 23.32], [0.14, 11.76, 25.16], [2.91, 11.73, 25.28], [1.56, 13.78, 25.5], [1.5, 9.79, 25.23], [3.02, 13.41, 27.34], [4.41, 11.47, 27.19], [0.11, 4.96, 46.14], [4.28, 2.31, 46.14], [0.3, 3.14, 46.36], [4.09, 0.49, 46.36], [3.1, 5.08, 44.86], [1.29, 2.44, 44.87], [3.12, 3.11, 44.83], [1.27, 0.46, 44.83], [0.31, 5.08, 43.22], [4.08, 2.43, 43.22], [0.32, 3.09, 43.25], [4.07, 0.45, 43.25], [3.13, 5.09, 41.67], [1.26, 2.44, 41.67], [3.12, 3.1, 41.67], [1.27, 0.45, 41.67], [0.32, 5.09, 40.1], [4.07, 2.44, 40.1], [0.31, 3.1, 40.1], [4.08, 0.45, 40.1], [3.13, 5.09, 38.52], [1.26, 2.44, 38.52], [3.12, 3.1, 38.52], [1.27, 0.45, 38.52], [0.32, 5.09, 36.95], [4.07, 2.44, 36.95], [0.31, 3.1, 36.95], [4.08, 0.45, 36.95], [3.13, 5.09, 35.37], [1.26, 2.44, 35.37], [3.12, 3.1, 35.37], [1.27, 0.45, 35.37], [0.32, 5.09, 33.79], [4.07, 2.44, 33.81], [0.3, 3.11, 33.81], [4.08, 0.46, 33.81], [3.14, 5.09, 32.23], [1.26, 2.45, 32.25], [3.11, 3.11, 32.27], [1.25, 0.45, 32.24], [0.32, 5.09, 30.61], [4.05, 2.44, 30.66], [0.26, 3.12, 30.66], [4.07, 0.47, 30.69], [3.09, 4.94, 29.19], [1.39, 2.31, 29.32], [3.05, 3.08, 29.2], [1.2, 0.49, 29.11], [0.11, 10.25, 46.14], [4.28, 7.6, 46.14], [0.3, 8.44, 46.36], [4.09, 5.79, 46.36], [3.1, 10.38, 44.86], [1.29, 7.73, 44.87], [3.12, 8.4, 44.83], [1.27, 5.75, 44.83], [0.31, 10.38, 43.22], [4.08, 7.73, 43.22], [0.32, 8.39, 43.25], [4.07, 5.74, 43.25], [3.13, 10.38, 41.67], [1.26, 7.73, 41.67], [3.12, 8.4, 41.67], [1.27, 5.75, 41.67], [0.32, 10.38, 40.1], [4.07, 7.73, 40.1], [0.31, 8.4, 40.1], [4.08, 5.75, 40.1], [3.13, 10.38, 38.52], [1.26, 7.73, 38.52], [3.12, 8.4, 38.52], [1.27, 5.75, 38.52], [0.32, 10.38, 36.95], [4.07, 7.73, 36.95], [0.31, 8.4, 36.95], [4.08, 5.75, 36.95], [3.13, 10.38, 35.37], [1.26, 7.73, 35.37], [3.12, 8.4, 35.37], [1.27, 5.75, 35.37], [0.32, 10.38, 33.8], [4.08, 7.74, 33.79], [0.31, 8.4, 33.8], [4.09, 5.76, 33.8], [3.14, 10.38, 32.22], [1.29, 7.73, 32.24], [3.14, 8.39, 32.22], [1.28, 5.75, 32.22], [0.34, 10.38, 30.62], [4.11, 7.74, 30.59], [0.33, 8.4, 30.63], [4.11, 5.76, 30.64], [3.07, 10.31, 29.15], [1.51, 7.66, 29.3], [3.15, 8.45, 29.1], [1.36, 5.79, 29.12], [0.11, 15.55, 46.14], [4.28, 12.9, 46.14], [0.3, 13.73, 46.36], [4.09, 11.09, 46.36], [3.1, 15.68, 44.86], [1.29, 13.03, 44.87], [3.12, 13.7, 44.83], [1.27, 11.05, 44.83], [0.31, 15.67, 43.22], [4.08, 13.03, 43.22], [0.32, 13.69, 43.25], [4.07, 11.04, 43.25], [3.13, 15.68, 41.67], [1.26, 13.03, 41.67], [3.12, 13.7, 41.67], [1.27, 11.05, 41.67], [0.32, 15.68, 40.1], [4.07, 13.03, 40.1], [0.31, 13.7, 40.1], [4.08, 11.05, 40.1], [3.13, 15.68, 38.52], [1.26, 13.03, 38.52], [3.12, 13.7, 38.52], [1.27, 11.05, 38.52], [0.32, 15.68, 36.95], [4.07, 13.03, 36.95], [0.31, 13.7, 36.95], [4.08, 11.05, 36.95], [3.13, 15.68, 35.37], [1.26, 13.03, 35.37], [3.12, 13.7, 35.37], [1.27, 11.05, 35.37], [0.31, 15.68, 33.81], [4.07, 13.02, 33.8], [0.3, 13.7, 33.81], [4.09, 11.05, 33.8], [3.1, 15.68, 32.28], [1.26, 13.02, 32.27], [3.11, 13.69, 32.24], [1.28, 11.04, 32.25], [0.27, 15.69, 30.63], [4.09, 13.02, 30.65], [0.28, 13.72, 30.67], [4.12, 11.06, 30.65], [2.88, 15.67, 29.36], [1.38, 12.9, 29.35], [3.05, 13.83, 29.21], [1.36, 11.09, 29.17]], "largest_force_eV_per_A": 0.056}, "notes_on_the_results": {"warnings": ["The joined cell has rearranged, moving an atom of Cu in Cu₃TaSe₄ by 1.8 Å, and another search could end elsewhere.", "Alone, the slab of Cu₃TaSe₄ has rearranged, moving an atom of Cu by 4.0 Å. Its bare levels are that slab's, and the work is measured against it."]}, "run_times": ["structure search with the learned potential PET-MAD and D3 (224 atoms): 563 s on 16 vCPUs (AMD EPYC).", "r²SCAN+rVV10 potentials and edges of a bulk crystal in our DFT code, 2 runs (4 to 8 atoms): 5 to 6 s each on 16 vCPUs (AMD EPYC, Intel Xeon).", "HSE06 band edges of a bulk crystal in our DFT code, 2 runs (4 to 8 atoms): 9 to 12 s each on 16 vCPUs (AMD EPYC, Intel Xeon).", "r²SCAN+rVV10 relaxation of a slab in our DFT code, 3 runs (80 to 224 atoms): 167 to 1,321 s each on 16 vCPUs (AMD EPYC, Intel Xeon).", "r²SCAN+rVV10 single point of a slab in our DFT code, 3 runs (80 to 224 atoms): 80 to 823 s each on 16 vCPUs (AMD EPYC, Intel Xeon)."]}